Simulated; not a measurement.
{"formula": "Zr5Ge3Si", "space_group": "P6_3/mcm", "property": "orbital make-up of the electronic states", "method": {"name": "r²SCAN, with Löwdin's projections of the states", "program": "our DFT code", "known_error": "In our tests on 61 crystals, our DFT code and VASP agreed within 0.05 eV on a centre and 1 point on a share nine times in ten, but another choice of orbitals often changes a share by 10 to 60% of itself, and typically moves a centre by 0.1 eV, or by 0.3 for an early metal's d and 0.7 for a metal's p."}, "notes": ["Our DFT code projects the states on free atoms' orbitals, made orthogonal by Löwdin's method, and our own script averages over energy, so counts and shares are approximate.", "A shell's centre is the mean energy of the middle 80% of its filled states, over all its element's atoms, and its marks are the means around their 10% and 90% points. Its count includes its share of the bonds, so a formally empty shell has one too.", "Energies are from the Fermi level, and states are counted down to −17 eV. A shell may have gaps between its marks, so its centre is a mean and needn't be a level. Weight in a distant band can pull a mark far out, and the centre too.", "Densities of states are of both spins, and are converged to about 5%, except beside narrow peaks and in dips. Those at the Fermi level are averaged over about 0.1 eV, so beside a steep edge they take in its tail.", "The rest of the states lies in shells that aren't named, such as most elements' outer s, or in no orbital, as between the atoms. Most metals' empty p shells aren't projected on, so their neighbours' counts and shares take in part of that weight."], "values": {"filled_shells": {"Zr 4d": {"electrons_per_atom": 3.1, "centre_eV": -1.95, "lower_mark_eV": -6.0, "upper_mark_eV": -0.4}, "Ge 4s": {"electrons_per_atom": 1.4, "centre_eV": -8.69, "lower_mark_eV": -9.6, "upper_mark_eV": -6.3}, "Ge 4p": {"electrons_per_atom": 3.0, "centre_eV": -2.64, "lower_mark_eV": -4.5, "upper_mark_eV": -1.0}, "Si 3p": {"electrons_per_atom": 2.8, "centre_eV": -3.04, "lower_mark_eV": -6.2, "upper_mark_eV": -0.9}}, "states_at_the_fermi_level_per_eV_per_atom": 0.44, "mean_states_per_eV_per_atom_in_ranges_from_the_fermi_level": {"−1.5 to 0 eV": 0.73, "−0.3 to 0 eV": 0.56, "0 to 0.3 eV": 0.38, "0 to 1.5 eV": 0.4}, "shares_at_the_fermi_level_percent": {"Zr 4d": 80, "Ge 4p": 8, "Si 3p": 6, "Ge 4s": 1, "the rest": 5}, "states_at_the_fermi_level_per_eV_per_atom_of_its_element": {"Zr 4d": 0.64, "Ge 4s": 0.01, "Ge 4p": 0.11, "Si 3p": 0.23}}, "structure": {"cell": {"a": 8.303, "c": 5.692}, "sites": [["Zr", "4d", "1/3", "2/3", 0], ["Zr", "6g", 0.2677, 0, 0.25], ["Ge", "6g", 0.6079, 0, 0.25], ["Si", "2b", 0, 0, 0]], "relaxed_in": "r²SCAN", "starting_structure": "a guess, made by putting other elements into another crystal's structure, and relaxing or resizing it with learned potentials"}, "ground_state": {"method": "r²SCAN", "program": "our DFT code", "energy_above_hull_meV_per_atom": 41, "magnetic_order": "none"}, "notes_on_the_results": {"notes": ["Within 1.5 eV of the Fermi level the density of states, per eV and atom and averaged over about 0.1 eV, is highest (0.88) at −0.35 eV. Within 1.5 eV of the Fermi level it is lowest (0.27) at +0.75 eV."]}, "run_times": {"this_property": ["Our DFT code, r²SCAN single point with density of states (18 atoms, 150 k-points, 972-point k-mesh for the density of states): 63 s on 16 vCPUs (Intel Xeon)."]}}